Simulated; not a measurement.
{"formula": "HgMnGa4Se8", "space_group": "C2", "property": "Bader charges", "method": {"name": "r²SCAN+rVV10, with Bader's analysis of the density", "program": "our DFT code", "known_error": "In our tests on over 100 crystals, our DFT code's and VASP's mean charges of an element differed by 0.01 e in the median, and by about 0.3 e at most, in perchlorates, where our DFT code's match a calculation with all the electrons."}, "notes": ["Sites are numbered by element in the order of the structure's list, and are given only where an element's atoms differ by 0.05 e or more.", "A Bader charge is not an oxidation state: in a salt it's usually smaller, and in an alloy it also counts how the atoms share the space.", "Our own script averages the atoms' charges, and gives any maximum of the density on a bond between two like atoms of a non-metal or metalloid to those atoms.", "The values leave out spin–orbit coupling.", "The remaining notes are on the crystal's structure and ground state.", "Without a U, the gap in r²SCAN+rVV10 of a compound with moments on an open d shell can be several times too narrow.", "With spin–orbit coupling a gap in r²SCAN+rVV10 is usually too narrow, so it needn't be nearer the real one than the gap without.", "r²SCAN+rVV10 can choose the wrong magnetic order, or give one to a crystal that really has none."], "caution": "The crystal's structure or ground state is in some doubt; see the notes after the results.", "structure": {"cell": {"a": 8.067, "b": 10.791, "c": 8.066, "beta": 90}, "sites": [["Hg", "2a", 0, 0, 0], ["Mn", "2b", 0, 0.4985, 0.5], ["Ga", "2a", 0, 0.497, 0], ["Ga", "2b", 0, 0.0012, 0.5], ["Ga", "4c", 0.2502, 0.7491, 0.2505], ["Se", "4c", 0.0056, 0.6317, 0.7598], ["Se", "4c", 0.0121, 0.1412, 0.2682], ["Se", "4c", 0.2334, 0.357, 0.0115], ["Se", "4c", 0.2389, 0.8667, 0.506]], "relaxed_in": "r²SCAN+rVV10", "starting_structure": "a guess, made by putting other elements into another crystal's structure, and relaxing or resizing it with learned potentials"}, "values": {"mean_charges_e": {"Hg": 0.41, "Mn": 1.13, "Ga": 1.07, "Se": -0.73}, "charges_of_unlike_sites_e": {"Se1": -0.82, "Se2": -0.64, "Se3": -0.64, "Se4": -0.82}, "mean_basin_volumes_Å3": {"Hg": 25.6, "Mn": 15.4, "Ga": 14.6, "Se": 31.5}}, "ground_state": {"method": "r²SCAN+rVV10", "program": "our DFT code", "energy_above_hull_meV_per_atom": 0, "magnetic_order": "antiferromagnetic"}, "notes_on_the_results": {"notes": ["The remaining notes are on the crystal's structure and ground state.", "The ground state's band edges weren't searched for again with spin–orbit coupling, so its gap with that may be too wide."]}, "run_times": {"this_property": ["Our DFT code, r²SCAN+rVV10 single point with Bader charges (28 atoms, 64 k-points, spin-polarised): 89 s on 16 vCPUs (AMD EPYC)."]}}